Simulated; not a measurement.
{"material": "Fm-3m VH₂(111) on R-3m YOF(0001)", "family": "metals on semiconductors and insulators", "design": {"substrate": "YOF", "film": "VH2", "fit": 1}, "method": "One abrupt interface between two stoichiometric slabs in vacuum, at 0 K, with the film strained to the substrate. Indices are on the axes of each space group's standard setting. Each crystal was relaxed beforehand in r²SCAN+rVV10 in VASP. The learned potential PET-MAD ranked its faces and endings, and with D3 chose the arrangement, and but for magnetic metals and some other magnets set the film's thinning and inner displacements and each slab's far face, which DFT holds as they are. r²SCAN+rVV10 in our DFT code (PAW, 480 eV, dipole correction) relaxed up to 6 Å on each side of the interface, and the same atoms of each slab alone, for up to three pairs of endings. The values are those of the pair with the highest work of separation less the cost of its two cuts, which is the potential's less what the bare slabs gain in DFT. Band edges are those of the unstrained bulk crystals in HSE06, plus any spin–orbit shift from r²SCAN in VASP, lined up by the atoms' potentials in each slab's middle, and followed to the interface along any field there.", "check_against_measurements": {"summary": "The barriers were compared with published measurements on 249 pairs, whatever face was measured and with a pair's two barriers related by its measured gap, and were 0.45 eV off for electrons and 0.53 for holes (root mean square), with the largest misses on wide gaps. Their differences between two substrates under one metal beat predicting none, though for electrons only narrowly without the gaps of over 5 eV, but those between two metals on one substrate didn't: they were 0.44 eV off against 0.38, though 70% of those measured at 0.2 eV or more had the right sign. The works were compared with those of 62 pairs, mostly from liquid drops on ceramics or glass and then raised by 28% (the median by which the solid metals' calculated surface energies exceed their liquids' measured surface tensions), and were 0.76 J/m² too high on average, most of all on nitrides, SiC and diamond, and their differences were worse than predicting none (1.04 against 0.54 J/m²). The dipole is unchecked. Where two metals' barriers were calculated to differ by 0.65 eV or more, the measured difference was typically a third of that, so a ranking of metals is the calculation's, and may not hold in real contacts. The 25 electron barriers that were calculated at 0.6 eV or less, with 1.5 eV or more for holes, were 0.5 eV too low on average. About a fifth of the library was added after this comparison: most of its magnets, ordered alloys and semimetals, every crystal of over 24 atoms, and those with Pr, Nd or a noble gas. Eleven electron barriers with those metals, seven of them Cr's, were then 0.77 eV off, or 0.43 without Cr on BN, which was 2.2 eV too low. Three more were stopped unfinished.", "properties": {"electron barrier": {"bar": "missed, with an error in a change of substrate of 0.63 eV, against a bar of 0.40 and 1.31 for predicting no change", "least_change_taken_as_resolved": "0.65 eV"}, "hole barrier": {"bar": "missed, with an error in a change of substrate of 0.80 eV, against a bar of 0.40 and 1.71 for predicting no change", "least_change_taken_as_resolved": "0.8 eV"}}, "failed": {"a barrier's change between two metals on one substrate": "an error of 0.44 eV, against a bar of 0.40 and 0.38 for predicting no change", "work of separation": "an error in a change of 1.04 J/m², against a bar of 0.45 and 0.54 for predicting no change"}}, "known_limit": "Against measurements of liquid metals on crystals with a gap, this method's works of separation did worse than predicting no change. They are those of ideal, clean faces, and can be many times the measured ones, above all on diamond, SiC and nitrides. Our DFT code often warns that a k-mesh, which is shifted off Γ, lacks the crystal's symmetry. For 107 bulk crystals with that warning, the HSE06 gaps were within 0.1 eV of VASP's. Its effect on the slabs is untested.", "warnings": ["VH₂ is taken to have no magnetic order, and so has no spin here, whether or not r²SCAN would give it a moment.", "Nothing tests how far the two crystals would react in time, or whether this interface could be grown. Other faces, endings or oxygen contents can give very different values."], "substrate": {"formula": "YOF", "space_group": "R-3m", "lattice_lengths_A": [3.786, 3.786, 18.832], "face": "(0001)", "cells_in_the_ending": 1, "outer_planes_before_relaxing": "F, Y at 1.0 Å, O at 1.6 Å", "on_the_relaxed_bare_face": "each element's outermost atom lies at a depth of 0.0 Å for F, 1.1 Å for Y and 1.6 Å for O", "hse06_gap_eV": 6.66, "r2scan_rvv10_gap_without_spin_orbit_coupling_eV": 5.47, "spin_orbit_coupling_included": true, "bare_ionisation_energy_eV": 7.53, "bare_electron_affinity_eV": 0.87}, "film": {"formula": "VH2", "space_group": "Fm-3m", "lattice_lengths_A": [4.182, 4.182, 4.182], "face": "(111)", "cells_in_the_ending": 1, "outer_planes_before_relaxing": "H, V at 0.6 Å, H at 1.2 Å, H at 2.4 Å", "on_the_relaxed_bare_face": "each element's outermost atom lies at a depth of 0.0 Å for H and 0.9 Å for V", "note": "The lattice lengths are the unstrained crystal's, and the bare levels the strained film's.", "bare_work_function_eV": 4.58}, "fit": "7 cells of VH₂(111) on 4 of YOF(0001), with [12-3] along [1-210], in 49.7 Å² and 156 atoms; the film is strained by −3.2% and −3.2% in the plane and +1.7% along its normal", "values": {"electron_barrier_eV": 3.52, "hole_barrier_eV": 3.14, "work_of_separation_J_per_m2": 0.32, "shortest_distance_across_A": 2.43, "interface_dipole_eV": 0.19}, "standard_errors": {}, "definitions": {"electron_barrier_eV": "The substrate's conduction edge less the Fermi level.", "hole_barrier_eV": "The Fermi level less the substrate's valence edge.", "work_of_separation_J_per_m2": "The energy to part the interface into two relaxed slabs, with the film still strained.", "shortest_distance_across_A": "The shortest distance between an atom of the substrate and one of the film.", "interface_dipole_eV": "How far joining raises the film's levels against the substrate's, from where a common vacuum level puts them."}, "search": ["the learned potential PET-MAD, with D3's dispersion, relaxed 32 placings, and has a work of separation of 0.61 J/m² for this one", "YOF ends, before relaxing and in one cell of its face, in F, Y at 1.0 Å, O at 1.6 Å", "VH₂ ends, before relaxing and in one cell of its face, in H, V at 0.6 Å, H at 1.2 Å, H at 2.4 Å"], "other_endings": [], "bonding": "shortest distance across 2.43 Å (H–F, the film's atom first); contacts within 1.17 times their covalent radii and 0.7 Å of both atoms' shortest: none", "structure": {"cell_A": [[7.572, 0.0, 0.0], [-3.786, 6.558, 0.0], [0.0, 0.0, 43.2]], "symbols": "F Y O O Y F F Y O O Y F F Y O O Y F F Y O O Y F F Y O O Y F F Y O O Y F F Y O O Y F F Y O O Y F F Y O O Y F F Y O O Y F F Y O O Y F F Y O O Y F H V H H V H H V H H V H H V H H V H H V H H V H H V H H V H H V H H V H H V H H V H H V H H V H H V H H V H H V H H V H H V H H V H H V H H V H H V H H V H H V H H V H", "substrate_atoms": 72, "positions_from_the_learned_potential_A": [[1.9, 1.1, 7.56], [0.0, 2.19, 8.62], [0.0, 0.0, 9.19], [0.0, 2.19, 10.88], [5.68, 3.28, 11.44], [1.89, 1.09, 12.5], [1.89, 3.28, 13.86], [1.89, 1.09, 14.9], [0.0, 2.19, 15.46], [1.89, 1.09, 17.17], [0.0, 2.19, 17.73], [0.0, 0.0, 18.78], [-0.01, 2.19, 20.19], [5.68, 3.28, 21.18], [1.89, 1.1, 21.76], [1.9, 3.21, 23.51], [1.89, 1.1, 24.04], [-0.14, 2.45, 25.21], [0.0, 4.38, 7.56], [-1.89, 5.46, 8.62], [-1.89, 3.28, 9.19], [-1.89, 5.47, 10.88], [7.57, 0.0, 11.44], [0.0, 4.37, 12.5], [-0.0, 6.56, 13.86], [0.0, 4.37, 14.9], [-1.89, 5.46, 15.46], [-0.0, 4.37, 17.17], [-1.89, 5.46, 17.73], [-1.89, 3.28, 18.78], [-1.89, 5.45, 20.19], [0.01, 0.01, 21.18], [0.03, 4.38, 21.77], [3.72, 0.03, 23.51], [-0.0, 4.38, 23.98], [-2.06, 5.22, 25.22], [5.68, 1.1, 7.56], [3.79, 2.19, 8.62], [3.79, 0.0, 9.19], [3.79, 2.19, 10.88], [1.89, 3.28, 11.44], [5.68, 1.09, 12.5], [5.68, 3.28, 13.86], [5.68, 1.09, 14.9], [3.79, 2.19, 15.46], [5.68, 1.09, 17.17], [3.79, 2.19, 17.73], [3.79, 0.0, 18.78], [3.8, 2.19, 20.19], [1.89, 3.27, 21.18], [5.67, 1.06, 21.78], [-1.89, 3.28, 23.4], [5.68, 1.09, 23.99], [4.08, 2.18, 25.22], [3.79, 4.38, 7.56], [1.89, 5.46, 8.62], [1.89, 3.28, 9.19], [1.89, 5.47, 10.88], [3.79, 0.0, 11.44], [3.79, 4.37, 12.5], [3.79, 6.56, 13.86], [3.79, 4.37, 14.9], [1.89, 5.46, 15.46], [3.79, 4.37, 17.17], [1.89, 5.46, 17.73], [1.89, 3.28, 18.78], [1.89, 5.47, 20.16], [3.78, 0.0, 21.18], [3.76, 4.39, 21.77], [0.06, 0.05, 23.51], [3.78, 4.37, 23.98], [1.89, 5.47, 24.85], [-0.81, 4.54, 35.64], [0.27, 5.79, 34.81], [-1.36, 6.11, 34.21], [0.26, 5.8, 33.05], [-1.36, 6.12, 32.39], [-0.82, 4.55, 31.75], [-1.34, 6.11, 30.6], [-0.84, 4.54, 29.91], [0.27, 5.81, 29.33], [-0.81, 4.51, 28.06], [0.28, 5.81, 27.61], [-1.27, 6.25, 26.85], [-2.98, 6.42, 35.64], [1.89, 1.11, 34.81], [0.27, 1.42, 34.21], [1.89, 1.12, 33.05], [0.26, 1.43, 32.39], [-2.98, 6.43, 31.75], [0.25, 1.41, 30.6], [-2.97, 6.39, 29.97], [1.89, 1.12, 29.4], [-2.97, 6.37, 28.17], [1.88, 1.11, 27.68], [0.34, 1.27, 26.86], [4.06, 3.61, 35.64], [-2.44, 4.86, 34.81], [3.51, 5.17, 34.21], [-2.44, 4.86, 33.05], [3.51, 5.18, 32.39], [4.05, 3.62, 31.75], [3.51, 5.14, 30.59], [4.06, 3.6, 29.91], [-2.45, 4.85, 29.2], [4.07, 3.63, 28.06], [-2.41, 4.9, 27.4], [3.47, 5.15, 26.77], [6.22, 1.73, 35.64], [-0.27, 2.98, 34.81], [-1.9, 3.3, 34.21], [-0.28, 2.99, 33.05], [-1.9, 3.3, 32.39], [6.21, 1.74, 31.75], [-1.9, 3.3, 30.58], [6.21, 1.76, 29.91], [-0.29, 3.0, 29.21], [6.18, 1.74, 28.06], [-0.25, 2.93, 27.4], [-1.9, 3.29, 26.73], [1.89, 5.48, 35.64], [6.76, 0.17, 34.81], [5.13, 0.49, 34.21], [6.76, 0.18, 33.05], [5.13, 0.49, 32.39], [1.89, 5.49, 31.75], [5.16, 0.5, 30.59], [1.88, 5.49, 29.98], [6.76, 0.17, 29.33], [1.88, 5.48, 28.19], [6.76, 0.14, 27.61], [5.16, 0.46, 26.77], [1.35, 2.67, 35.64], [2.43, 3.92, 34.81], [0.81, 4.23, 34.21], [2.43, 3.93, 33.05], [0.8, 4.24, 32.39], [1.35, 2.68, 31.75], [0.78, 4.25, 30.59], [1.31, 2.69, 29.97], [2.41, 3.92, 29.33], [1.3, 2.69, 28.18], [2.4, 3.93, 27.61], [0.81, 4.27, 26.77], [3.51, 0.8, 35.64], [4.6, 2.05, 34.81], [2.97, 2.36, 34.21], [4.59, 2.05, 33.05], [2.97, 2.37, 32.39], [3.51, 0.8, 31.75], [2.96, 2.38, 30.59], [3.53, 0.83, 29.97], [4.6, 2.05, 29.2], [3.55, 0.83, 28.17], [4.54, 2.05, 27.4], [2.8, 2.37, 26.86]], "relaxed_positions_A": [[1.9, 1.1, 7.56], [0.0, 2.19, 8.62], [0.0, 0.0, 9.19], [0.0, 2.19, 10.88], [5.68, 3.28, 11.44], [1.89, 1.09, 12.5], [1.89, 3.28, 13.86], [1.89, 1.09, 14.9], [0.0, 2.19, 15.46], [1.89, 1.09, 17.17], [0.0, 2.19, 17.73], [0.0, 0.0, 18.78], [0.0, 2.18, 20.14], [5.68, 3.28, 21.19], [1.89, 1.09, 21.76], [1.9, 3.27, 23.44], [1.89, 1.09, 24.0], [-0.01, 2.21, 25.05], [0.0, 4.38, 7.56], [-1.89, 5.46, 8.62], [-1.89, 3.28, 9.19], [-1.89, 5.47, 10.88], [7.57, 0.0, 11.44], [0.0, 4.37, 12.5], [0.0, 6.56, 13.86], [0.0, 4.37, 14.9], [-1.89, 5.46, 15.46], [0.0, 4.37, 17.17], [-1.89, 5.46, 17.73], [-1.89, 3.28, 18.78], [-1.89, 5.47, 20.15], [-0.0, -0.0, 21.19], [0.0, 4.37, 21.75], [3.78, -0.0, 23.44], [-0.0, 4.37, 24.01], [-1.91, 5.44, 25.06], [5.68, 1.1, 7.56], [3.79, 2.19, 8.62], [3.79, 0.0, 9.19], [3.79, 2.19, 10.88], [1.89, 3.28, 11.44], [5.68, 1.09, 12.5], [5.68, 3.28, 13.86], [5.68, 1.09, 14.9], [3.79, 2.19, 15.46], [5.68, 1.09, 17.17], [3.79, 2.19, 17.73], [3.79, 0.0, 18.78], [3.78, 2.19, 20.15], [1.9, 3.28, 21.19], [5.68, 1.09, 21.75], [-1.89, 3.28, 23.43], [5.68, 1.1, 24.01], [3.81, 2.18, 25.06], [3.79, 4.38, 7.56], [1.89, 5.46, 8.62], [1.89, 3.28, 9.19], [1.89, 5.47, 10.88], [3.79, 0.0, 11.44], [3.79, 4.37, 12.5], [3.79, 6.56, 13.86], [3.79, 4.37, 14.9], [1.89, 5.46, 15.46], [3.79, 4.37, 17.17], [1.89, 5.46, 17.73], [1.89, 3.28, 18.78], [1.89, 5.46, 20.15], [3.79, -0.0, 21.19], [3.79, 4.37, 21.75], [0.0, 0.0, 23.44], [3.79, 4.37, 24.01], [1.89, 5.46, 25.03], [-0.81, 4.54, 36.31], [0.27, 5.79, 35.48], [-1.36, 6.1, 34.88], [0.26, 5.79, 33.72], [-1.36, 6.11, 33.06], [-0.82, 4.55, 32.42], [-1.35, 6.11, 31.25], [-0.82, 4.54, 30.59], [0.26, 5.8, 29.92], [-0.81, 4.54, 28.74], [0.27, 5.81, 28.15], [-1.33, 6.16, 27.31], [-2.98, 6.41, 36.31], [1.89, 1.1, 35.48], [0.27, 1.42, 34.88], [1.89, 1.11, 33.72], [0.26, 1.42, 33.06], [-2.98, 6.42, 32.42], [0.26, 1.42, 31.26], [-2.98, 6.42, 30.6], [1.89, 1.11, 29.95], [-2.98, 6.4, 28.77], [1.89, 1.12, 28.2], [0.29, 1.38, 27.31], [4.06, 3.6, 36.31], [-2.44, 4.85, 35.48], [3.51, 5.16, 34.88], [-2.44, 4.86, 33.72], [3.51, 5.17, 33.06], [4.05, 3.61, 32.42], [3.51, 5.17, 31.25], [4.06, 3.61, 30.59], [-2.44, 4.86, 29.89], [4.06, 3.63, 28.74], [-2.42, 4.86, 28.11], [3.52, 5.17, 27.25], [6.22, 1.73, 36.31], [-0.27, 2.98, 35.48], [-1.9, 3.29, 34.88], [-0.28, 2.98, 33.72], [-1.9, 3.3, 33.06], [6.21, 1.74, 32.42], [-1.9, 3.3, 31.25], [6.21, 1.74, 30.59], [-0.28, 2.99, 29.9], [6.2, 1.74, 28.74], [-0.28, 2.97, 28.12], [-1.89, 3.3, 27.21], [1.89, 5.48, 36.31], [6.76, 0.17, 35.48], [5.13, 0.48, 34.88], [6.75, 0.17, 33.72], [5.13, 0.49, 33.06], [1.89, 5.48, 32.42], [5.14, 0.49, 31.25], [1.89, 5.49, 30.59], [6.76, 0.18, 29.92], [1.89, 5.49, 28.76], [6.76, 0.17, 28.15], [5.14, 0.5, 27.25], [1.35, 2.67, 36.31], [2.43, 3.91, 35.48], [0.81, 4.23, 34.88], [2.43, 3.92, 33.72], [0.8, 4.24, 33.06], [1.35, 2.67, 32.42], [0.8, 4.24, 31.25], [1.34, 2.68, 30.61], [2.43, 3.92, 29.92], [1.33, 2.69, 28.77], [2.42, 3.93, 28.15], [0.79, 4.23, 27.26], [3.51, 0.79, 36.31], [4.59, 2.04, 35.48], [2.97, 2.35, 34.88], [4.59, 2.05, 33.72], [2.97, 2.36, 33.06], [3.51, 0.8, 32.42], [2.97, 2.37, 31.26], [3.52, 0.81, 30.6], [4.59, 2.05, 29.89], [3.53, 0.81, 28.77], [4.58, 2.07, 28.11], [2.92, 2.37, 27.31]], "largest_force_eV_per_A": 0.057}, "run_times": ["structure search with the learned potential PET-MAD and D3 (156 atoms): 244 s on 16 vCPUs (AMD EPYC).", "r²SCAN+rVV10 potentials and edges of a bulk crystal in our DFT code (6 atoms): 11 s on 16 vCPUs (AMD EPYC).", "HSE06 band edges of a bulk crystal in our DFT code (6 atoms): 9 s on 16 vCPUs (AMD EPYC).", "r²SCAN+rVV10 relaxation of a slab in our DFT code, 3 runs (72 to 156 atoms): 42 to 923 s each on 16 vCPUs (AMD EPYC, Intel Xeon).", "r²SCAN+rVV10 single point of a slab in our DFT code, 3 runs (72 to 156 atoms): 68 to 405 s each on 16 vCPUs (AMD EPYC, Intel Xeon)."]}